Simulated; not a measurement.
{"material": "P-43m Cu₃TaS₄(100) on P4₂/nmc ZrO₂(001)", "family": "junctions of semiconductors and insulators", "design": {"substrate": "ZrO2 P4_2/nmc", "film": "Cu3TaS4", "fit": 1}, "method": "One abrupt interface between two stoichiometric slabs in vacuum, at 0 K, with the film strained to the substrate. Indices are on the axes of each space group's standard setting. Each crystal was relaxed beforehand in r²SCAN+rVV10 in VASP. The learned potential PET-MAD ranked its faces and endings, and with D3 chose the arrangement, and but for magnetic metals and some other magnets set the film's thinning and inner displacements and each slab's far face, which DFT holds as they are. r²SCAN+rVV10 in our DFT code (PAW, 480 eV, dipole correction) relaxed up to 6 Å on each side of the interface, and the same atoms of each slab alone, for up to three pairs of endings. The values are those of the pair with the highest work of separation less the cost of its two cuts, which is the potential's less what the bare slabs gain in DFT. That pair's bare film is then compared, by its shape, with a table, made once beforehand, of the substrates that this library's calculations relaxed for the same cut of its face. Here the most like of them lies clearly above the lowest in a cell that tiles this one, of those with no more paired anions. So the film is also started from that lowest slab, strained to fit, and relaxed and run in the same way as the search's. It ends 0.25 J/m² lower, so the work of separation, the film's bare levels and the dipole are that film's. The field that carries the film's band edges to the interface in the joined cell is still fitted with the search's own film. Band edges are those of the unstrained bulk crystals in HSE06, plus any spin–orbit shift, lined up by the atoms' potentials in each slab's middle, and followed to the interface along any field there. The spin–orbit shifts of ZrO₂ and Cu₃TaS₄ are from r²SCAN in VASP.", "check_against_measurements": {"summary": "The valence offsets were compared with published measurements on 103 pairs, whatever face was measured, and the conduction offsets on 40, many of them derived from measured gaps. They were 0.91 and 0.93 eV off (root mean square). Half of the valence offsets were within 0.38 eV, but 19 missed by over 1 eV, and the worst by 3.9 eV. Sorted afterwards, those with a face that is said to be made neutral by a partly filled plane, or with a warning of a field, did no better than predicting no change, and those with a gap of over 6 eV were about 1.2 eV off. The work and the dipole are unchecked. About a fifth of the library was added after this comparison: most of its magnets, ordered alloys and semimetals, every crystal of over 24 atoms, and those with Pr, Nd or a noble gas.", "properties": {"valence offset": {"bar": "missed, with a mean error in a change of 0.92 eV, against a bar of 0.35 and 1.76 for predicting no change", "least_change_taken_as_resolved": "0.95 eV"}, "conduction offset": {"bar": "missed, with a mean error in a change of 0.70 eV, against a bar of 0.35 and 1.42 for predicting no change", "least_change_taken_as_resolved": "0.95 eV"}}}, "warnings": ["Nothing tests how far the two crystals would react in time, or whether this interface could be grown. Other faces, endings or oxygen contents can give very different values."], "caution": "Some of these results are doubtful; see the notes after them.", "substrate": {"formula": "ZrO2", "space_group": "P4_2/nmc", "lattice_lengths_A": [3.596, 3.596, 5.201], "face": "(001)", "cells_in_the_ending": 1, "outer_planes_before_relaxing": "O, Zr at 1.0 Å, O at 2.1 Å, O at 2.6 Å", "on_the_relaxed_bare_face": "each element's outermost atom lies at a depth of 0.0 Å for O and 0.9 Å for Zr", "hse06_gap_eV": 5.69, "r2scan_rvv10_gap_without_spin_orbit_coupling_eV": 4.58, "spin_orbit_coupling_included": true, "bare_ionisation_energy_eV": 8.9, "bare_electron_affinity_eV": 3.2}, "film": {"formula": "Cu3TaS4", "space_group": "P-43m", "lattice_lengths_A": [5.448, 5.448, 5.448], "face": "(100)", "cells_in_the_ending": 2, "outer_planes_before_relaxing": "Cu, S₄ at 1.4 Å, Cu₄Ta₂ at 2.7 Å", "on_the_relaxed_bare_face": "each element's outermost atom lies at a depth of 0.0 Å for S, 1.2 Å for Cu and 1.2 Å for Ta", "note": "The lattice lengths are the unstrained crystal's, and the bare levels the strained film's.", "hse06_gap_eV": 2.85, "r2scan_rvv10_gap_without_spin_orbit_coupling_eV": 2.06, "spin_orbit_coupling_included": true, "bare_ionisation_energy_eV": 6.61, "bare_electron_affinity_eV": 3.76}, "fit": "2 cells of Cu₃TaS₄(100) on 5 of ZrO₂(001), with [011] along [120], in 64.7 Å² and 169 atoms; the film is strained by +4.4% and +4.4% in the plane and −1.4% along its normal", "values": {"valence_offset_eV": null, "conduction_offset_eV": null, "work_of_separation_J_per_m2": 0.3, "shortest_distance_across_A": 1.88, "interface_dipole_eV": null, "alignment": null}, "standard_errors": {}, "definitions": {"valence_offset_eV": "The film's valence edge less the substrate's.", "conduction_offset_eV": "The film's conduction edge less the substrate's.", "work_of_separation_J_per_m2": "The energy to part the interface into two relaxed slabs, with the film still strained.", "shortest_distance_across_A": "The shortest distance between an atom of the substrate and one of the film.", "interface_dipole_eV": "How far joining raises the film's levels against the substrate's, from where a common vacuum level puts them."}, "search": ["the learned potential PET-MAD, with D3's dispersion, relaxed 32 placings, and has a work of separation of 0.66 J/m² for this one, against its own bare slabs", "ZrO₂ ends, before relaxing and in one cell of its face, in O, Zr at 1.0 Å, O at 2.1 Å, O at 2.6 Å", "Cu₃TaS₄(100) is made neutral by a partly filled outer plane, and ends, before relaxing and in 2 cells of its face, in Cu, S₄ at 1.4 Å, Cu₄Ta₂ at 2.7 Å"], "other_endings": [], "bonding": "shortest distance across 1.88 Å (Cu–O, the film's atom first); contacts within 1.17 times their covalent radii and 0.7 Å of both atoms' shortest: Cu–O 3.1 per nm² at 1.88–2.17 Å, S–Zr 1.5 per nm² at 3.26 Å", "structure": {"cell_A": [[3.596, 7.192, 0.0], [-7.192, 3.596, 0.0], [0.0, 0.0, 53.76]], "symbols": "O Zr O O Zr O O Zr O O Zr O O Zr O O Zr O O Zr O O Zr O O Zr O O Zr O O Zr O O Zr O O Zr O O Zr O O Zr O O Zr O O Zr O O Zr O O Zr O O Zr O O Zr O O Zr O O Zr O O Zr O O Zr O O Zr O O Zr O O Zr O O Zr O O Zr O O Zr O O Zr O O Zr O O Zr O O Zr O Cu S S S S Cu Cu Ta Cu Cu Ta S S S S Cu Cu S S S S Cu Cu Ta Cu Cu Ta S S S S Cu Cu S S S S Cu Cu Ta Cu Cu Ta S S S S Cu Cu S S S S Cu Cu Ta Cu Cu Ta S S S S Cu", "substrate_atoms": 105, "positions_from_the_learned_potential_A": [[-1.82, 3.6, 6.92], [-1.81, 5.4, 7.86], [-3.61, 5.4, 8.8], [-1.81, 3.6, 9.53], [-3.61, 3.6, 10.5], [-3.6, 5.4, 11.51], [-1.8, 3.6, 12.11], [-1.8, 5.39, 13.12], [-3.6, 5.39, 14.16], [-1.8, 3.6, 14.68], [-3.6, 3.6, 15.72], [-3.6, 5.39, 16.76], [-1.8, 3.6, 17.28], [-1.8, 5.39, 18.32], [-3.6, 5.4, 19.35], [-1.8, 3.61, 19.96], [-3.59, 3.6, 20.93], [-3.63, 5.4, 21.92], [-1.84, 3.56, 22.69], [-1.79, 5.41, 23.51], [-3.58, 5.55, 24.52], [-1.82, 7.2, 6.92], [-1.81, 9.0, 7.86], [-3.61, 9.0, 8.8], [-1.81, 7.2, 9.53], [-3.61, 7.19, 10.5], [-3.6, 8.99, 11.51], [-1.8, 7.19, 12.11], [-1.8, 8.99, 13.12], [-3.6, 8.99, 14.16], [-1.8, 7.19, 14.68], [-3.6, 7.19, 15.72], [-3.6, 8.99, 16.76], [-1.8, 7.19, 17.28], [-1.8, 8.99, 18.32], [-3.59, 9.01, 19.36], [-1.81, 7.21, 19.93], [-3.6, 7.23, 20.94], [-3.71, 9.02, 21.93], [-1.85, 7.23, 22.63], [-1.7, 9.0, 23.62], [-3.68, 8.77, 24.53], [-5.41, 3.6, 6.92], [-5.41, 5.4, 7.86], [-0.02, 1.81, 8.8], [-5.41, 3.6, 9.53], [3.58, 7.19, 10.5], [-0.01, 1.8, 11.51], [-5.4, 3.6, 12.11], [-5.39, 5.39, 13.12], [0.0, 1.8, 14.16], [-5.39, 3.6, 14.68], [0.0, 0.0, 15.72], [0.0, 1.8, 16.76], [-5.39, 3.6, 17.28], [-5.39, 5.39, 18.32], [0.0, 1.83, 19.37], [-5.4, 3.62, 19.97], [-0.0, 0.01, 20.95], [-0.03, 1.8, 21.96], [-5.48, 3.59, 22.73], [-5.37, 5.43, 23.54], [0.14, 1.92, 24.59], [1.78, 3.6, 6.92], [1.78, 5.4, 7.86], [-0.02, 5.4, 8.8], [1.78, 3.6, 9.53], [-0.02, 3.6, 10.5], [-0.01, 5.4, 11.51], [1.8, 3.6, 12.11], [1.8, 5.39, 13.12], [0.0, 5.39, 14.16], [-5.39, 7.19, 14.68], [0.0, 3.6, 15.72], [0.0, 5.39, 16.76], [-5.39, 7.19, 17.28], [1.8, 5.39, 18.32], [0.0, 5.41, 19.35], [1.8, 3.61, 19.92], [0.02, 3.59, 20.92], [-0.04, 5.41, 21.91], [1.73, 3.61, 22.58], [1.72, 5.41, 23.53], [-0.05, 5.47, 24.49], [1.78, 7.2, 6.92], [-1.81, 1.8, 7.86], [-3.61, 1.81, 8.8], [1.78, 7.2, 9.53], [-0.02, 7.19, 10.5], [-0.01, 8.99, 11.51], [1.8, 7.19, 12.11], [-1.8, 1.8, 13.12], [-3.6, 1.8, 14.16], [1.8, 7.19, 14.68], [0.0, 7.19, 15.72], [-3.6, 1.8, 16.76], [1.8, 7.19, 17.28], [-1.8, 1.8, 18.32], [-3.59, 1.82, 19.35], [1.79, 7.22, 19.97], [-0.02, 7.23, 20.93], [-0.17, 9.01, 21.92], [1.76, 7.26, 22.73], [-1.68, 1.82, 23.71], [-3.55, 1.86, 24.51], [-0.86, 2.65, 46.84], [-2.56, 3.53, 45.68], [0.86, 1.81, 45.68], [-4.45, 8.96, 45.64], [-0.86, 7.17, 45.64], [0.08, 8.88, 44.37], [-1.66, 5.4, 44.35], [-0.85, 2.68, 44.34], [1.81, 3.65, 44.37], [3.56, 7.14, 44.36], [-2.65, 8.07, 44.53], [0.01, 4.37, 43.05], [-1.7, 0.97, 43.05], [-1.81, 9.74, 43.17], [-3.49, 6.39, 43.17], [-0.85, 2.67, 41.68], [-2.65, 8.06, 41.76], [-2.55, 3.54, 40.33], [0.85, 1.81, 40.33], [-4.34, 8.94, 40.33], [-0.95, 7.21, 40.33], [-3.54, 1.78, 39.05], [-1.75, 5.38, 39.02], [-0.85, 2.68, 39.03], [-5.34, 7.17, 39.05], [-7.14, 3.58, 39.02], [-2.64, 8.08, 39.03], [0.02, 4.38, 37.73], [-1.71, 0.98, 37.73], [-1.78, 9.78, 37.73], [-3.51, 6.37, 37.73], [-0.84, 2.68, 36.34], [-2.64, 8.07, 36.34], [-2.55, 3.54, 34.96], [0.85, 1.81, 34.95], [-4.34, 8.94, 34.96], [-0.95, 7.21, 34.95], [-3.54, 1.78, 33.67], [-1.75, 5.38, 33.64], [-0.85, 2.68, 33.65], [-5.34, 7.17, 33.67], [-7.14, 3.58, 33.64], [-2.64, 8.08, 33.65], [0.02, 4.38, 32.36], [-1.71, 0.98, 32.36], [-1.78, 9.78, 32.36], [-3.51, 6.37, 32.36], [-0.86, 2.65, 30.95], [-2.62, 8.11, 30.96], [-2.54, 3.45, 29.58], [0.78, 1.75, 29.6], [-4.29, 8.98, 29.61], [-0.92, 7.31, 29.6], [-3.55, 1.78, 28.2], [-1.63, 5.37, 28.55], [-0.84, 2.66, 28.21], [-5.37, 7.18, 28.58], [-3.56, 10.75, 28.19], [-2.66, 8.06, 28.26], [0.12, 4.51, 27.3], [-1.73, 0.93, 26.94], [-1.8, 9.78, 26.97], [-3.61, 6.08, 27.48], [-3.58, 7.31, 25.72]], "relaxed_positions_A": [[-1.82, 3.6, 6.92], [-1.81, 5.4, 7.86], [-3.61, 5.4, 8.8], [-1.81, 3.6, 9.53], [-3.61, 3.6, 10.5], [-3.6, 5.4, 11.51], [-1.8, 3.6, 12.11], [-1.8, 5.39, 13.12], [-3.6, 5.39, 14.16], [-1.8, 3.6, 14.68], [-3.6, 3.6, 15.72], [-3.6, 5.39, 16.76], [-1.8, 3.6, 17.28], [-1.8, 5.39, 18.32], [-3.6, 5.39, 19.33], [-1.8, 3.6, 19.95], [-3.59, 3.6, 20.94], [-3.58, 5.4, 21.9], [-1.78, 3.56, 22.7], [-1.77, 5.43, 23.51], [-3.55, 5.56, 24.49], [-1.82, 7.2, 6.92], [-1.81, 9.0, 7.86], [-3.61, 9.0, 8.8], [-1.81, 7.2, 9.53], [-3.61, 7.19, 10.5], [-3.6, 8.99, 11.51], [-1.8, 7.19, 12.11], [-1.8, 8.99, 13.12], [-3.6, 8.99, 14.16], [-1.8, 7.19, 14.68], [-3.6, 7.19, 15.72], [-3.6, 8.99, 16.76], [-1.8, 7.19, 17.28], [-1.8, 8.99, 18.32], [-3.6, 9.0, 19.34], [-1.81, 7.21, 19.92], [-3.61, 7.24, 20.94], [-3.68, 9.03, 21.91], [-1.82, 7.25, 22.62], [-1.7, 9.01, 23.65], [-3.68, 8.77, 24.5], [-5.41, 3.6, 6.92], [-5.41, 5.4, 7.86], [-0.02, 1.81, 8.8], [-5.41, 3.6, 9.53], [3.58, 7.19, 10.5], [-0.01, 1.8, 11.51], [-5.4, 3.6, 12.11], [-5.39, 5.39, 13.12], [0.0, 1.8, 14.16], [-5.39, 3.6, 14.68], [0.0, 0.0, 15.72], [0.0, 1.8, 16.76], [-5.39, 3.6, 17.28], [-5.39, 5.39, 18.32], [-0.0, 1.82, 19.35], [-5.4, 3.61, 19.95], [-0.01, 0.03, 20.95], [0.04, 1.81, 21.94], [-5.42, 3.59, 22.72], [-5.35, 5.44, 23.53], [0.18, 1.95, 24.57], [1.78, 3.6, 6.92], [1.78, 5.4, 7.86], [-0.02, 5.4, 8.8], [1.78, 3.6, 9.53], [-0.02, 3.6, 10.5], [-0.01, 5.4, 11.51], [1.8, 3.6, 12.11], [1.8, 5.39, 13.12], [0.0, 5.39, 14.16], [-5.39, 7.19, 14.68], [0.0, 3.6, 15.72], [0.0, 5.39, 16.76], [-5.39, 7.19, 17.28], [1.8, 5.39, 18.32], [-0.0, 5.4, 19.33], [1.8, 3.6, 19.91], [0.02, 3.6, 20.94], [-0.01, 5.43, 21.9], [1.78, 3.63, 22.56], [1.73, 5.43, 23.52], [-0.03, 5.51, 24.47], [1.78, 7.2, 6.92], [-1.81, 1.8, 7.86], [-3.61, 1.81, 8.8], [1.78, 7.2, 9.53], [-0.02, 7.19, 10.5], [-0.01, 8.99, 11.51], [1.8, 7.19, 12.11], [-1.8, 1.8, 13.12], [-3.6, 1.8, 14.16], [1.8, 7.19, 14.68], [0.0, 7.19, 15.72], [-3.6, 1.8, 16.76], [1.8, 7.19, 17.28], [-1.8, 1.8, 18.32], [-3.6, 1.81, 19.34], [1.79, 7.22, 19.96], [-0.03, 7.25, 20.93], [-0.12, 9.02, 21.91], [1.82, 7.28, 22.72], [-1.66, 1.82, 23.75], [-3.53, 1.86, 24.5], [-0.85, 2.6, 46.82], [-2.55, 3.47, 45.65], [0.87, 1.76, 45.65], [-4.43, 8.91, 45.61], [-0.85, 7.12, 45.61], [0.09, 8.83, 44.34], [-1.65, 5.35, 44.32], [-0.84, 2.62, 44.31], [1.83, 3.6, 44.34], [3.57, 7.09, 44.33], [-2.64, 8.02, 44.5], [0.02, 4.32, 43.02], [-1.69, 0.92, 43.02], [-1.8, 9.69, 43.14], [-3.48, 6.34, 43.14], [-0.84, 2.62, 41.65], [-2.64, 8.01, 41.73], [-2.54, 3.49, 40.3], [0.86, 1.76, 40.3], [-4.33, 8.88, 40.3], [-0.93, 7.15, 40.3], [-3.53, 1.72, 39.02], [-1.74, 5.33, 38.99], [-0.84, 2.63, 39.0], [-5.33, 7.12, 39.02], [-7.13, 3.53, 38.99], [-2.63, 8.02, 39.0], [0.03, 4.33, 37.7], [-1.7, 0.93, 37.7], [-1.77, 9.72, 37.7], [-3.5, 6.32, 37.7], [-0.83, 2.63, 36.31], [-2.63, 8.02, 36.31], [-2.54, 3.49, 34.93], [0.86, 1.76, 34.92], [-4.33, 8.88, 34.93], [-0.93, 7.15, 34.92], [-3.53, 1.72, 33.64], [-1.74, 5.33, 33.61], [-0.84, 2.63, 33.62], [-5.33, 7.12, 33.64], [-7.13, 3.53, 33.61], [-2.63, 8.02, 33.62], [0.03, 4.33, 32.33], [-1.7, 0.93, 32.33], [-1.77, 9.72, 32.33], [-3.5, 6.32, 32.33], [-0.85, 2.59, 30.91], [-2.61, 8.06, 30.93], [-2.53, 3.41, 29.54], [0.8, 1.69, 29.56], [-4.29, 8.93, 29.58], [-0.9, 7.26, 29.57], [-3.54, 1.74, 28.14], [-1.59, 5.31, 28.5], [-0.83, 2.6, 28.18], [-5.36, 7.13, 28.52], [-3.56, 10.7, 28.15], [-2.64, 8.02, 28.23], [0.12, 4.42, 27.2], [-1.72, 0.89, 26.87], [-1.79, 9.74, 26.91], [-3.58, 6.04, 27.42], [-3.56, 7.34, 25.72]], "largest_force_eV_per_A": 0.069}, "notes_on_the_results": {"warnings": ["In the slab of Cu₃TaS₄, the elements' potentials have shifted from the bulk's by amounts that differ by 0.48 eV, and their mean places its edges.", "Cu₃TaS₄'s bare levels, and so the dipole, are those of its partly filled plane, and may be far from a real surface's. So may the line-up, where the crystals hardly bond.", "Alone, the slab of Cu₃TaS₄ has rearranged, moving an atom of Cu by 3.9 Å. Its bare levels are that slab's, and the work is measured against it.", "The joined cell is the search's own, and wasn't started again from the lower bare film, so it may not be the lowest. A lower one would have a higher work, and could have another line-up and dipole.", "The comparison with measurements had each search's own bare slabs and joined cell, so it doesn't test a work that is found this way."], "why_null": "Values of valence_offset_eV, conduction_offset_eV, interface_dipole_eV and alignment that aren't known to be sound are left out."}, "run_times": ["structure search with the learned potential PET-MAD and D3 (169 atoms): 344 s on 16 vCPUs (AMD EPYC).", "r²SCAN+rVV10 potentials and edges of a bulk crystal in our DFT code, 2 runs (6 to 8 atoms): 4 to 9 s each on 16 vCPUs (AMD EPYC).", "HSE06 band edges of a bulk crystal in our DFT code, 2 runs (6 to 8 atoms): 6 to 15 s each on 16 vCPUs (AMD EPYC).", "r²SCAN+rVV10 relaxation of a slab in our DFT code, 3 runs (64 to 169 atoms): 70 to 831 s each on 16 vCPUs (Intel Xeon).", "r²SCAN+rVV10 single point of a slab in our DFT code, 3 runs (64 to 169 atoms): 55 to 497 s each on 16 vCPUs (AMD EPYC).", "r²SCAN+rVV10 relaxation of the film that starts from the table's slab in our DFT code (64 atoms): 146 s on 16 vCPUs (Intel Xeon).", "r²SCAN+rVV10 single point of the film that starts from the table's slab in our DFT code (64 atoms): 216 s on 16 vCPUs (Intel Xeon).", "HSE06 band edges of ZrO₂, at listed points and over the zone, in our DFT code (6 atoms): 6 s on 16 vCPUs (Intel Xeon).", "HSE06 band edges of Cu₃TaS₄, at listed points and over the zone, in our DFT code (8 atoms): 20 s on 16 vCPUs (AMD EPYC)."]}